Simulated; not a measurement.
{"subject": "Diffusion of S in place of Ti, with one Ti vacancy, along the (011) twin boundary of TiSi2 (C54)", "series": ["Vacancies, alone or with a guest, diffusing along the (011) twin boundary of TiSi2 (C54), in which the moving element changes", "Diffusion of S in place of Ti, with one Ti vacancy, along grain boundaries of TiSi2 (C54), in which the boundary changes"], "method": "Plane-wave PAW r²SCAN, at a cutoff of 360 eV, with no spin–orbit coupling, zero-point energy, tunnelling or entropy. The periodic cell has 192 sites and one defect, 11.2 Å from its images. Its size is fixed, as are the atoms at its second boundary, 12.0 Å away. The perfect crystal's cell has 96 sites, and meshes that are about as dense. The perfect crystal's lowest form was also relaxed in r²SCAN in a cell of 384 sites. That changes its lowest energy by -0.18 eV in r²SCAN, and the segregation energies count from there. PBEsol and RPBE take r²SCAN's change. The perfect crystal's barriers are still the smaller cell's. A learned potential proposed the defect's forms and the hops between them, some of several atoms at once, within about 4.5 Å of the boundary. An optimiser of ours then relaxed on r²SCAN's forces the forms that might be lowest, and the forms and saddles of the lowest routes, aiming at 0.03 eV/Å, on 4 k-points and with a Gaussian smearing of 0.25 eV. Those runs had no spin. It passed by those of the host's hops that the potential, corrected by the case's DFT results, put about 0.3 eV or more under their route's top. For some lesser hop it found only a path that stays under the route's top, and no saddle. Hops in which atoms pass from site to site in a ring round the cell, or that take an antisite about half its width from the rest of the defect, were left out. Each relaxed hop was traced from end to end, in steps that move no atom by more than about 1 Å, so a short one may have no points but its ends and its top. No frequencies were calculated. Each energy is a single point on 22 k-points, with a search for lower electronic states, extrapolated from a smearing of 0.15 eV. There the program solves a few k-points and interpolates to the rest, and the search's trials take a coarser mesh. The other methods are such single points on r²SCAN's deciding structures, on 22 k-points, scaled to their own volume of TiSi2: PBEsol (330 eV, lengths × 0.996) and RPBE (330 eV, lengths × 1.0114). Lengths, charges and moments are r²SCAN's. A route is a chain of hops that carries S on without end, at least partly along the named direction, and its migration barrier is its highest point over that defect's lowest form. A guest and its vacancy or extra atom travel together, within about half the cell's width, so routes on which they part are left out. Of the host's atoms only Ti was sent from site to site, so forms and routes with antisites weren't sought, though any that turned up count. They could raise or lower the barrier. Each migration barrier counts from the lowest state in its own cell, so where the boundary binds the mover it can have a higher one than the crystal and still carry more.", "known_errors": "In random cases without a gap, a second search, twice as hard and on another potential, changed the easiest direction's value by 0.03 eV on average (2% of the mean value), and by over 0.1 eV in 4 of 32, and the other direction's by 0.02 eV on average (1% of the mean value), and by over 0.1 eV in 3 of 32. In tests, mostly of metals' grain boundaries, a new search in a cell of about twice the area changed the easiest direction's value by 0.15 eV on average (8% of the mean value), and by over 0.1 eV in 7 of 12, and the other direction's by 0.13 eV on average (6% of the mean value), and by over 0.1 eV in 3 of 11. One ordered boundary or interface at 0 K isn't a real one, which is more disordered and has many routes. ", "lab_check": "Too few measurements could be compared to pass or fail our migration barriers in conducting compounds. The mean error of r²SCAN was 1.56 eV for 3 loosely measured activation energies of guests in films of TiN (205% of their size, with all of ours too high). Such measurements disagree widely, and a film may have open gaps between its grains.", "clean_boundary": {"method": "r²SCAN", "crystal": "C54", "disorientation_deg": 88.03, "energy_J_m2": 0.273, "excess_volume_A": 0.12, "work_of_separation_J_m2": 3.71, "roomiest_hole_radius_A": 2.19, "roomiest_hole_radius_in_the_bulk_A": 1.74, "repeat_in_coincidence_cells": 1, "found_by": "A search of 1,394 trials on interatomic potentials, ranked by the learned PET-MAD, varied the grains' slide, the boundary's number of atoms and its repeat, at the crystal's composition. r²SCAN relaxed the lowest candidates, and this is the lowest of those that ended soundly, or the simplest that ties with it."}, "doubts": ["Some of these results are doubtful; see the notes after them."], "in_the_perfect_crystal": [{"defect": "S in place of Ti, with one Ti vacancy", "searched": {"PET-MAD": {"starts": 32, "forms": 52, "paths": 228}, "r²SCAN": {"forms": 8, "paths": 4, "further_tops_looked_at": 2}}, "forms": [{"form": "A", "S": {"neighbours_A": {"Ti": [2.36, 2.59, 2.72], "Si": [2.45, 2.71, 2.84, 2.88, 3.0]}, "next_atom_beyond_those_A": 3.09, "Voronoi_volume_A3": 16.1, "from_the_nearest_Ti_site_A": 2.38, "Bader_charge_e": -1.1}, "antisites": ["S on Si, 2.7 Å from the empty site", "Si on Ti, 3.2 Å from the empty site"], "element_of_the_empty_site": "Ti", "emptiest_Ti_site_before_it_was_emptied": {"neighbours_A": {"Si": [2.55, 2.55, 2.55, 2.55, 2.74, 2.74, 2.74, 2.74, 2.78, 2.78], "Ti": [3.19, 3.19, 3.19, 3.19]}, "next_atom_beyond_those_A": 4.18, "Voronoi_volume_A3": 14.0}, "nearest_atom_to_that_site_now_A": 2.39, "S_to_that_A": 2.79, "host_atoms_well_off_their_sites": 1, "over_the_lowest_form_eV": {"r²SCAN": 0.0}}, {"form": "B", "S": {"neighbours_A": {"Ti": [2.45, 2.67, 2.7], "Si": [2.57, 2.58, 2.73, 2.9, 2.9, 3.01]}, "next_atom_beyond_those_A": 3.16, "Voronoi_volume_A3": 15.8, "from_the_nearest_Ti_site_A": 2.51, "Bader_charge_e": -1.06}, "antisites": ["S on Si, 2.7 Å from the empty site", "Si on Ti, 4.6 Å from the empty site"], "element_of_the_empty_site": "Ti", "emptiest_Ti_site_before_it_was_emptied": {"neighbours_A": {"Si": [2.55, 2.55, 2.55, 2.55, 2.74, 2.74, 2.74, 2.74, 2.78, 2.78], "Ti": [3.19, 3.19, 3.19, 3.19]}, "next_atom_beyond_those_A": 4.18, "Voronoi_volume_A3": 14.0}, "nearest_atom_to_that_site_now_A": 2.27, "S_to_that_A": 2.7, "host_atoms_well_off_their_sites": 1, "over_the_lowest_form_eV": {"r²SCAN": 0.2}}, {"form": "C", "S": {"neighbours_A": {"Si": [2.35, 2.74, 2.76, 2.95, 2.99, 3.07, 3.11], "Ti": [2.62, 2.71, 2.75]}, "next_atom_beyond_those_A": 3.18, "Voronoi_volume_A3": 17.1, "from_the_nearest_Ti_site_A": 2.27, "Bader_charge_e": -1.09}, "antisites": ["S on Si, 2.5 Å from the empty site", "Si on Ti, 4.9 Å from the empty site"], "element_of_the_empty_site": "Ti", "emptiest_Ti_site_before_it_was_emptied": {"neighbours_A": {"Si": [2.55, 2.55, 2.55, 2.55, 2.74, 2.74, 2.74, 2.74, 2.78, 2.78], "Ti": [3.19, 3.19, 3.19, 3.19]}, "next_atom_beyond_those_A": 4.18, "Voronoi_volume_A3": 14.0}, "nearest_atom_to_that_site_now_A": 0.56, "S_to_that_A": 2.83, "host_atoms_well_off_their_sites": 1, "over_the_lowest_form_eV": {"r²SCAN": 0.56}}, {"form": "D", "S": {"neighbours_A": {"Si": [2.39, 2.73, 2.82, 2.95], "Ti": [2.41, 2.62, 2.63]}, "next_atom_beyond_those_A": 3.05, "Voronoi_volume_A3": 17.0, "from_the_nearest_Ti_site_A": 2.42, "Bader_charge_e": -1.12}, "antisites": ["S on Si, 2.5 Å from the empty site", "Si on Ti, 2.5 Å from the empty site", "Si on Ti, 2.7 Å from the empty site"], "element_of_the_empty_site": "Si", "emptiest_Ti_site_before_it_was_emptied": {"neighbours_A": {"Si": [2.55, 2.55, 2.55, 2.55, 2.74, 2.74, 2.74, 2.74, 2.78, 2.78], "Ti": [3.19, 3.19, 3.19, 3.19]}, "next_atom_beyond_those_A": 4.18, "Voronoi_volume_A3": 14.0}, "nearest_atom_to_that_site_now_A": 0.62, "S_to_that_A": 2.87, "host_atoms_well_off_their_sites": 2, "over_the_lowest_form_eV": {"r²SCAN": 1.47}}], "main_hops": [{"hop": 1, "between_forms": ["D", "B"], "atoms_that_move_A": [["S", 2.78], ["Si", 2.66]], "S_at_the_top": {"neighbours_A": {"Si": [2.25, 2.41, 2.6, 2.81], "Ti": [2.35]}, "next_atom_beyond_those_A": 2.93, "Voronoi_volume_A3": 16.0, "Bader_charge_e": -1.22}, "top_over_its_two_ends_eV": {"r²SCAN": [0.69, 1.96]}, "top_over_the_lowest_form_eV": {"r²SCAN": 2.16}}, {"hop": 2, "between_forms": ["C", "B"], "atoms_that_move_A": [["Ti", 3.15]], "Ti_at_the_top": {"neighbours_A": {"S": [2.4], "Si": [2.49, 2.58, 2.58, 2.63, 2.82, 2.99]}, "next_atom_beyond_those_A": 3.58, "Voronoi_volume_A3": 17.9, "Bader_charge_e": 1.3}, "top_over_its_two_ends_eV": {"r²SCAN": [2.18, 2.54]}, "top_over_the_lowest_form_eV": {"r²SCAN": 2.73}}], "lowest_route_in_any_direction": {"hops_in_a_repeat": 12, "repeat_A": 4.88, "highest_hop": 2, "migration_barrier_eV": {"r²SCAN": 2.73, "PBEsol": 2.91, "RPBE": 2.61}}}], "at_the_boundary": [{"defect": "S in place of Ti, with one Ti vacancy", "searched": {"PET-MAD": {"starts": 59, "forms": 110, "paths": 671}, "r²SCAN": {"forms": 38, "paths": 21, "further_tops_looked_at": 19}}, "forms": [{"form": "A", "S": {"height_A": 0.0, "neighbours_A": {"Si": [2.21, 2.37, 2.37, 2.46]}, "next_atom_beyond_those_A": 3.33, "Voronoi_volume_A3": 18.5, "from_the_nearest_Ti_site_A": 1.33, "Bader_charge_e": -1.35}, "emptiest_Ti_site_before_it_was_emptied": {"height_A": 0.0, "neighbours_A": {"Si": [2.58, 2.58, 2.59, 2.59, 2.75, 2.75, 2.79, 2.79, 2.84, 2.84], "Ti": [3.22, 3.22, 3.24, 3.24]}, "next_atom_beyond_those_A": 4.2, "Voronoi_volume_A3": 15.1}, "nearest_atom_to_that_site_now_A": 1.89, "S_to_that_A": 1.89, "host_atoms_well_off_their_sites": 2, "over_the_lowest_form_eV": {"r²SCAN": 0.0}}, {"form": "B", "S": {"height_A": 0.81, "neighbours_A": {"Si": [2.18, 2.2, 2.36], "Ti": [2.58]}, "next_atom_beyond_those_A": 3.16, "Voronoi_volume_A3": 17.9, "from_the_nearest_Ti_site_A": 1.42, "Bader_charge_e": -1.47}, "emptiest_Ti_site_before_it_was_emptied": {"height_A": 0.0, "neighbours_A": {"Si": [2.58, 2.58, 2.59, 2.59, 2.75, 2.75, 2.79, 2.79, 2.84, 2.84], "Ti": [3.22, 3.22, 3.24, 3.24]}, "next_atom_beyond_those_A": 4.2, "Voronoi_volume_A3": 15.1}, "nearest_atom_to_that_site_now_A": 2.33, "S_to_that_A": 2.49, "host_atoms_well_off_their_sites": 2, "over_the_lowest_form_eV": {"r²SCAN": 0.1}}, {"form": "C", "S": {"height_A": 0.56, "neighbours_A": {"Si": [2.26, 2.35]}, "next_atom_beyond_those_A": 2.66, "Voronoi_volume_A3": 16.3, "from_the_nearest_Ti_site_A": 1.0, "Bader_charge_e": -1.19}, "emptiest_Ti_site_before_it_was_emptied": {"height_A": 3.03, "neighbours_A": {"Si": [2.48, 2.54, 2.54, 2.57, 2.66, 2.72, 2.76, 2.76, 2.77, 2.79], "Ti": [3.18, 3.2, 3.2, 3.24]}, "next_atom_beyond_those_A": 4.16, "Voronoi_volume_A3": 13.9}, "nearest_atom_to_that_site_now_A": 2.19, "S_to_that_A": 4.77, "over_the_lowest_form_eV": {"r²SCAN": 0.64}}, {"form": "D", "S": {"height_A": 0.56, "neighbours_A": {"Si": [2.27, 2.36]}, "next_atom_beyond_those_A": 2.65, "Voronoi_volume_A3": 16.4, "from_the_nearest_Ti_site_A": 0.99, "Bader_charge_e": -1.18}, "emptiest_Ti_site_before_it_was_emptied": {"height_A": 0.0, "neighbours_A": {"Si": [2.58, 2.58, 2.59, 2.59, 2.75, 2.75, 2.79, 2.79, 2.84, 2.84], "Ti": [3.22, 3.22, 3.24, 3.24]}, "next_atom_beyond_those_A": 4.2, "Voronoi_volume_A3": 15.1}, "nearest_atom_to_that_site_now_A": 2.46, "S_to_that_A": 5.21, "over_the_lowest_form_eV": {"r²SCAN": 0.69}}, {"form": "E", "S": {"height_A": 0.91, "neighbours_A": {"Si": [2.15, 2.59, 2.79, 2.84], "Ti": [2.42]}, "next_atom_beyond_those_A": 3.01, "Voronoi_volume_A3": 18.7, "from_the_nearest_Ti_site_A": 0.94, "Bader_charge_e": -1.18}, "emptiest_Ti_site_before_it_was_emptied": {"height_A": 0.0, "neighbours_A": {"Si": [2.58, 2.58, 2.59, 2.59, 2.75, 2.75, 2.79, 2.79, 2.84, 2.84], "Ti": [3.22, 3.22, 3.24, 3.24]}, "next_atom_beyond_those_A": 4.2, "Voronoi_volume_A3": 15.1}, "nearest_atom_to_that_site_now_A": 2.35, "S_to_that_A": 3.21, "host_atoms_well_off_their_sites": 1, "over_the_lowest_form_eV": {"r²SCAN": 0.71}}, {"form": "F", "S": {"height_A": 0.95, "neighbours_A": {"Si": [2.18, 2.27]}, "next_atom_beyond_those_A": 2.54, "Voronoi_volume_A3": 16.8, "from_the_nearest_Ti_site_A": 1.18, "Bader_charge_e": -1.37}, "emptiest_Ti_site_before_it_was_emptied": {"height_A": 3.03, "neighbours_A": {"Si": [2.48, 2.54, 2.54, 2.57, 2.66, 2.72, 2.76, 2.76, 2.77, 2.79], "Ti": [3.18, 3.2, 3.2, 3.24]}, "next_atom_beyond_those_A": 4.16, "Voronoi_volume_A3": 13.9}, "nearest_atom_to_that_site_now_A": 1.87, "S_to_that_A": 3.85, "over_the_lowest_form_eV": {"r²SCAN": 0.8}}, {"form": "G", "S": {"height_A": 2.41, "neighbours_A": {"Si": [2.19, 2.23]}, "next_atom_beyond_those_A": 2.59, "Voronoi_volume_A3": 15.4, "from_the_nearest_Ti_site_A": 1.25, "Bader_charge_e": -1.41}, "emptiest_Ti_site_before_it_was_emptied": {"height_A": 0.0, "neighbours_A": {"Si": [2.58, 2.58, 2.59, 2.59, 2.75, 2.75, 2.79, 2.79, 2.84, 2.84], "Ti": [3.22, 3.22, 3.24, 3.24]}, "next_atom_beyond_those_A": 4.2, "Voronoi_volume_A3": 15.1}, "nearest_atom_to_that_site_now_A": 1.75, "S_to_that_A": 3.77, "over_the_lowest_form_eV": {"r²SCAN": 1.17}}, {"form": "H", "S": {"height_A": 0.85, "neighbours_A": {"Si": [2.12, 2.22], "Ti": [2.46, 2.5]}, "next_atom_beyond_those_A": 2.86, "Voronoi_volume_A3": 16.7, "from_the_nearest_Ti_site_A": 1.08, "Bader_charge_e": -1.48}, "emptiest_Ti_site_before_it_was_emptied": {"height_A": 0.0, "neighbours_A": {"Si": [2.58, 2.58, 2.59, 2.59, 2.75, 2.75, 2.79, 2.79, 2.84, 2.84], "Ti": [3.22, 3.22, 3.24, 3.24]}, "next_atom_beyond_those_A": 4.2, "Voronoi_volume_A3": 15.1}, "nearest_atom_to_that_site_now_A": 2.47, "S_to_that_A": 2.74, "host_atoms_well_off_their_sites": 1, "over_the_lowest_form_eV": {"r²SCAN": 2.08}}, {"form": "I", "S": {"height_A": 0.57, "neighbours_A": {"Si": [2.25, 2.48, 2.78, 2.87, 2.93], "Ti": [2.55, 2.73]}, "next_atom_beyond_those_A": 2.97, "Voronoi_volume_A3": 16.2, "from_the_nearest_Ti_site_A": 0.97, "Bader_charge_e": -1.14}, "emptiest_Ti_site_before_it_was_emptied": {"height_A": 0.0, "neighbours_A": {"Si": [2.58, 2.58, 2.59, 2.59, 2.75, 2.75, 2.79, 2.79, 2.84, 2.84], "Ti": [3.22, 3.22, 3.24, 3.24]}, "next_atom_beyond_those_A": 4.2, "Voronoi_volume_A3": 15.1}, "nearest_atom_to_that_site_now_A": 2.09, "S_to_that_A": 5.04, "host_atoms_well_off_their_sites": 2, "over_the_lowest_form_eV": {"r²SCAN": 3.33}}], "main_hops": [{"hop": 1, "between_forms": ["D", "H"], "atoms_that_move_A": [["S", 2.21], ["Ti", 1.81]], "S_at_the_top": {"height_A": 0.22, "neighbours_A": {"Si": [2.23, 2.26, 2.47, 2.62], "Ti": [2.58]}, "next_atom_beyond_those_A": 3.14, "Voronoi_volume_A3": 16.9, "Bader_charge_e": -1.37}, "top_over_its_two_ends_eV": {"r²SCAN": [2.05, 0.66]}, "top_over_the_lowest_form_eV": {"r²SCAN": 2.74}}, {"hop": 2, "between_forms": ["E", "H"], "atoms_that_move_A": [["Ti", 2.38], ["Si", 0.96]], "Ti_at_the_top": {"height_A": 0.13, "neighbours_A": {"Si": [2.46, 2.48, 2.64, 2.68, 2.73, 2.78], "S": [2.51]}, "next_atom_beyond_those_A": 3.12, "Voronoi_volume_A3": 17.2, "Bader_charge_e": 1.3}, "top_over_its_two_ends_eV": {"r²SCAN": [2.13, 0.76]}, "top_over_the_lowest_form_eV": {"r²SCAN": 2.84}}, {"hop": 3, "between_forms": ["G", "F"], "atoms_that_move_A": [["S", 2.67], ["Si", 1.62]], "S_at_the_top": {"height_A": 1.79, "neighbours_A": {"Si": [2.12, 2.14], "Ti": [2.29]}, "next_atom_beyond_those_A": 2.86, "Voronoi_volume_A3": 17.2, "Bader_charge_e": -1.49}, "top_over_its_two_ends_eV": {"r²SCAN": [1.99, 2.37]}, "top_over_the_lowest_form_eV": {"r²SCAN": 3.17}}, {"hop": 4, "between_forms": ["one that isn't listed", "one that isn't listed"], "atoms_that_move_A": [["Ti", 2.8], ["Si", 1.74]], "Ti_at_the_top": {"height_A": 1.0, "neighbours_A": {"Si": [2.32, 2.43, 2.56, 2.58], "S": [2.4]}, "next_atom_beyond_those_A": 2.91, "Voronoi_volume_A3": 17.5, "Bader_charge_e": 1.23}, "top_over_the_lowest_form_eV": {"r²SCAN": 3.73}}, {"hop": 5, "between_forms": ["I", "one that isn't listed"], "atoms_that_move_A": [["Ti", 1.98], ["Si", 1.87]], "Ti_at_the_top": {"height_A": 2.05, "neighbours_A": {"Si": [2.47, 2.51, 2.59, 2.6, 2.79, 2.97, 3.08], "Ti": [2.78]}, "next_atom_beyond_those_A": 3.25, "Voronoi_volume_A3": 17.4, "Bader_charge_e": 1.24}, "top_over_the_lowest_form_eV": {"r²SCAN": 3.75}}, {"hop": 6, "between_forms": ["C", "I"], "atoms_that_move_A": [["Ti", 2.31], ["Si", 1.98]], "Ti_at_the_top": {"height_A": 0.85, "neighbours_A": {"Si": [2.45, 2.45, 2.52, 2.61, 2.81, 2.91, 2.98]}, "next_atom_beyond_those_A": 3.16, "Voronoi_volume_A3": 18.2, "Bader_charge_e": 1.28}, "top_over_its_two_ends_eV": {"r²SCAN": [3.12, 0.43]}, "top_over_the_lowest_form_eV": {"r²SCAN": 3.76}}], "lowest_route_along_[100]": {"hops_in_a_repeat": 43, "repeat_A": {"[100]": 4.78, "[01-1]": 0.0}, "highest_hop": 6, "migration_barrier_eV": {"r²SCAN": 3.76, "PBEsol": 3.38, "RPBE": 3.39}}, "lowest_route_along_[01-1]": {"hops_in_a_repeat": 14, "repeat_A": {"[100]": 0.0, "[01-1]": 5.92}, "highest_hop": 2, "migration_barrier_eV": {"r²SCAN": 2.84, "PBEsol": 2.82, "RPBE": 2.64}}}], "result": {"in the perfect crystal": {"migration_barrier_eV": {"r²SCAN": 2.73, "PBEsol": 2.91, "RPBE": 2.61}}, "along [100]": {"migration_barrier_eV": {"r²SCAN": 3.76, "PBEsol": 3.38, "RPBE": 3.39}}, "along [01-1]": {"migration_barrier_eV": {"r²SCAN": 2.84, "PBEsol": 2.82, "RPBE": 2.64}}, "segregation_energy_eV_negative_if_bound": {"r²SCAN": -0.94, "PBEsol": -0.5, "RPBE": -0.78}, "easiest_top_over_the_lowest_state_in_the_perfect_crystal_eV": {"r²SCAN": 1.89, "PBEsol": 2.32, "RPBE": 1.85}, "easiest_direction_less_the_perfect_crystal_eV": {"r²SCAN": 0.1, "PBEsol": -0.09, "RPBE": 0.03}, "agreement": "The methods disagree on the sign. In PBEsol the migration barrier is lower along the boundary. In r²SCAN the migration barrier is higher along the boundary. In RPBE the difference is within 0.05 eV of zero. They span 0.19 eV, or 190% of the largest.", "with_the_segregation_energy_counted": {"about": "That difference plus the segregation energy is the change in the activation energy of the flux that this defect carries, while it's dilute and in equilibrium with the perfect crystal. A strongly bound one soon fills its sites, and then gains less. Another defect may carry more.", "easiest_direction_less_the_perfect_crystal_eV": {"r²SCAN": -0.84, "PBEsol": -0.59, "RPBE": -0.76}, "agreement": "The methods agree on the sign. In r²SCAN, PBEsol and RPBE that flux has a lower activation energy along the boundary. They span 0.25 eV, or 30% of the largest."}, "log10_rates": {"about": "The common logarithm of (kT/h) exp(−E/kT), per second, with that migration barrier as E. The prefactor is assumed, and entropies and correlation are left out, so it may be off by a few powers of ten. It's for a defect that is already there.", "at_100_C": {"easiest direction": {"r²SCAN": -25.5, "PBEsol": -25.2, "RPBE": -22.8, "spread": 2.7}, "perfect crystal": {"r²SCAN": -24.0, "PBEsol": -26.4, "RPBE": -22.4, "spread": 4.0}}, "at_400_C": {"easiest direction": {"r²SCAN": -8.1, "PBEsol": -8.0, "RPBE": -6.6, "spread": 1.5}, "perfect crystal": {"r²SCAN": -7.3, "PBEsol": -8.6, "RPBE": -6.4, "spread": 2.2}}}}, "structures": {"of": "S in place of Ti, with one Ti vacancy, at the boundary, relaxed in r²SCAN", "cell_A": [[9.5577, 5.9227, 0.0], [-9.5577, 5.9227, 0.0], [0.0, 0.0, 23.9105]], "boundary_at_z_A": 11.96, "symbols": "Si Si Si Si Si Si Si Si Si Si Si Si Si Si Si Si Si Si Si Si Si Si Si Si Si Si Si Si Si Si Si Si Ti Ti Ti Ti Ti Ti Ti Ti Si Si Si Si Si Si Si Si Si Si Si Si Si Si Si Si Si Si Si Si Si Si Si Si Si Si Si Si Si Si Si Si Si Si Si Si Si Si Si Si Si Si Si Si Si Si Si Si Si Si Si Si Si Si Si Si Si Si Si Si Si Si Si Si Si Si Si Si Si Si Si Si Si Si Si Si Si Si Si Si Si Si Si Si Si Si Si Si Si Si Si Si Si Si Si Si Ti Ti Ti Ti Ti Ti Ti Ti Ti Ti Ti Ti Ti Ti Ti Ti Ti Ti Ti Ti Ti Ti Ti Ti Ti Ti Ti Ti Ti Ti Ti Ti Ti Ti Ti Ti Ti Ti Ti Ti Ti Ti Ti Ti Ti Ti Ti Ti Ti Ti Ti Ti Ti Ti S", "lowest_form_A": [[-1.78, 11.53, 1.15], [-3.0, 8.57, 1.15], [-0.6, 9.53, 1.99], [-4.18, 6.57, 1.99], [-0.6, 9.53, 21.92], [-4.18, 6.57, 21.92], [-3.0, 8.57, 22.76], [-1.78, 11.53, 22.76], [3.0, 5.61, 1.15], [1.78, 2.65, 1.15], [4.18, 3.61, 1.99], [0.6, 0.65, 1.99], [4.18, 3.61, 21.92], [0.6, 0.65, 21.92], [1.78, 2.65, 22.76], [3.0, 5.61, 22.76], [3.0, 11.53, 1.15], [1.78, 8.57, 1.15], [4.18, 9.53, 1.99], [0.6, 6.57, 1.99], [4.18, 9.53, 21.92], [0.6, 6.57, 21.92], [1.78, 8.57, 22.76], [3.0, 11.53, 22.76], [7.78, 11.53, 1.15], [6.56, 8.57, 1.15], [8.95, 9.53, 1.99], [5.38, 6.57, 1.99], [8.95, 9.53, 21.92], [5.38, 6.57, 21.92], [6.56, 8.57, 22.76], [7.78, 11.53, 22.76], [-4.14, 10.6, 0.0], [-0.64, 7.63, 0.0], [0.64, 4.67, 0.0], [4.14, 1.71, 0.0], [0.64, 10.6, 0.0], [4.14, 7.63, 0.0], [5.42, 10.6, 0.0], [8.92, 7.63, 0.0], [-4.2, 8.43, 3.98], [-0.6, 11.39, 3.98], [-1.79, 9.44, 5.01], [-3.0, 6.48, 5.02], [-1.79, 11.26, 6.9], [-3.0, 8.32, 6.92], [-4.18, 6.36, 7.99], [-0.59, 9.3, 7.93], [-4.24, 8.28, 9.93], [-0.58, 11.06, 9.8], [-1.82, 9.15, 10.8], [-3.08, 6.34, 10.8], [-3.08, 6.34, 13.11], [-1.82, 9.15, 13.11], [-4.24, 8.29, 13.98], [-0.58, 11.07, 14.11], [-0.59, 9.3, 15.98], [-4.18, 6.36, 15.92], [-3.0, 8.32, 16.99], [-1.79, 11.26, 17.01], [-3.0, 6.48, 18.89], [-1.79, 9.44, 18.9], [-0.59, 11.39, 19.93], [-4.2, 8.43, 19.93], [0.58, 2.51, 3.99], [4.19, 5.47, 3.98], [2.99, 3.52, 5.02], [1.79, 0.56, 5.02], [2.99, 5.38, 6.91], [1.78, 2.4, 6.93], [0.61, 0.41, 7.93], [4.17, 3.42, 7.96], [0.65, 2.21, 9.74], [4.13, 5.26, 9.94], [3.01, 3.31, 10.79], [1.93, 0.16, 10.79], [1.92, 0.16, 13.12], [3.01, 3.31, 13.12], [0.65, 2.21, 14.17], [4.13, 5.26, 13.97], [4.17, 3.42, 15.95], [0.61, 0.41, 15.98], [1.78, 2.4, 16.98], [2.99, 5.38, 17.0], [1.79, 0.56, 18.89], [2.99, 3.52, 18.89], [4.19, 5.47, 19.93], [0.58, 2.51, 19.92], [0.59, 8.42, 3.97], [4.19, 11.39, 3.98], [3.0, 9.44, 5.01], [1.78, 6.47, 5.01], [3.0, 11.27, 6.92], [1.81, 8.32, 6.92], [0.6, 6.41, 7.95], [4.22, 9.33, 7.99], [0.59, 8.21, 9.97], [4.16, 11.17, 9.94], [2.97, 9.18, 10.81], [1.68, 6.17, 10.8], [1.68, 6.17, 13.11], [2.97, 9.18, 13.1], [0.6, 8.21, 13.94], [4.16, 11.17, 13.97], [4.22, 9.33, 15.92], [0.6, 6.41, 15.96], [1.81, 8.32, 16.99], [3.0, 11.27, 16.99], [1.78, 6.48, 18.9], [3.0, 9.44, 18.9], [4.2, 11.39, 19.93], [0.59, 8.43, 19.94], [5.37, 8.43, 3.98], [8.97, 11.38, 3.98], [7.77, 9.45, 5.04], [6.56, 6.49, 5.02], [7.74, 11.29, 6.95], [6.58, 8.32, 6.95], [5.37, 6.38, 7.98], [8.91, 9.39, 8.1], [5.43, 8.27, 10.01], [9.04, 11.22, 9.91], [8.55, 6.37, 11.95], [6.4, 6.2, 10.75], [6.4, 6.2, 13.16], [7.91, 10.36, 11.96], [5.43, 8.27, 13.9], [9.04, 11.22, 14.0], [8.91, 9.4, 15.81], [5.37, 6.38, 15.93], [6.58, 8.32, 16.96], [7.74, 11.29, 16.96], [6.57, 6.49, 18.89], [7.77, 9.45, 18.87], [8.97, 11.38, 19.93], [5.37, 8.43, 19.93], [-1.78, 7.49, 3.03], [-3.0, 10.46, 3.03], [-0.6, 7.4, 5.96], [-4.18, 10.36, 5.97], [-2.99, 10.27, 8.91], [-1.79, 7.31, 8.91], [-4.18, 10.13, 11.96], [-2.99, 10.27, 15.0], [-1.79, 7.31, 15.0], [-4.18, 10.36, 17.94], [-0.6, 7.4, 17.95], [-1.78, 7.49, 20.88], [-3.0, 10.46, 20.88], [3.0, 1.58, 3.03], [1.78, 4.53, 3.02], [4.18, 1.48, 5.98], [0.58, 4.45, 6.02], [1.79, 4.36, 8.87], [2.97, 1.39, 8.95], [4.12, 1.26, 11.96], [-0.66, 7.13, 11.96], [1.79, 4.36, 15.04], [2.97, 1.39, 14.96], [0.58, 4.45, 17.89], [4.18, 1.48, 17.93], [3.0, 1.58, 20.88], [1.78, 4.53, 20.89], [3.0, 7.5, 3.02], [1.78, 10.46, 3.03], [4.19, 7.4, 5.98], [0.6, 10.35, 5.96], [1.78, 10.23, 8.9], [2.99, 7.32, 8.94], [4.12, 7.14, 11.96], [0.56, 10.16, 11.96], [1.78, 10.23, 15.01], [2.99, 7.32, 14.96], [0.6, 10.35, 17.95], [4.19, 7.4, 17.93], [3.0, 7.5, 20.88], [1.78, 10.46, 20.88], [7.78, 7.5, 3.03], [6.56, 10.46, 3.03], [8.96, 7.4, 5.99], [5.38, 10.35, 5.98], [6.62, 10.29, 9.07], [7.78, 7.25, 8.91], [5.36, 10.17, 11.96], [6.62, 10.29, 14.84], [7.78, 7.25, 15.0], [5.38, 10.36, 17.92], [8.96, 7.4, 17.92], [7.78, 7.5, 20.88], [6.56, 10.46, 20.88], [-0.16, 2.49, 11.96]], "top_of_the_easiest_route_A": [[-1.78, 11.53, 1.15], [-3.0, 8.57, 1.15], [-0.6, 9.53, 1.99], [-4.18, 6.57, 1.99], [-0.6, 9.53, 21.92], [-4.18, 6.57, 21.92], [-3.0, 8.57, 22.76], [-1.78, 11.53, 22.76], [3.0, 5.61, 1.15], [1.78, 2.65, 1.15], [4.18, 3.61, 1.99], [0.6, 0.65, 1.99], [4.18, 3.61, 21.92], [0.6, 0.65, 21.92], [1.78, 2.65, 22.76], [3.0, 5.61, 22.76], [3.0, 11.53, 1.15], [1.78, 8.57, 1.15], [4.18, 9.53, 1.99], [0.6, 6.57, 1.99], [4.18, 9.53, 21.92], [0.6, 6.57, 21.92], [1.78, 8.57, 22.76], [3.0, 11.53, 22.76], [7.78, 11.53, 1.15], [6.56, 8.57, 1.15], [8.95, 9.53, 1.99], [5.38, 6.57, 1.99], [8.95, 9.53, 21.92], [5.38, 6.57, 21.92], [6.56, 8.57, 22.76], [7.78, 11.53, 22.76], [-4.14, 10.6, 0.0], [-0.64, 7.63, 0.0], [0.64, 4.67, 0.0], [4.14, 1.71, 0.0], [0.64, 10.6, 0.0], [4.14, 7.63, 0.0], [5.42, 10.6, 0.0], [8.92, 7.63, 0.0], [-4.19, 8.43, 3.97], [-0.59, 11.38, 3.96], [-1.78, 9.43, 4.99], [-2.99, 6.47, 5.0], [-1.78, 11.26, 6.9], [-2.98, 8.33, 6.9], [-4.16, 6.37, 7.96], [-0.56, 9.35, 7.95], [-4.16, 8.22, 9.95], [-0.57, 11.09, 9.87], [-1.65, 9.1, 10.8], [-2.99, 6.24, 10.78], [-2.98, 6.25, 13.1], [-1.7, 9.14, 13.11], [-4.13, 8.21, 13.95], [-0.58, 11.11, 14.03], [-0.64, 9.39, 16.02], [-4.19, 6.39, 15.97], [-3.01, 8.34, 17.03], [-1.84, 11.29, 17.02], [-3.02, 6.48, 18.92], [-1.8, 9.43, 18.92], [-0.6, 11.39, 19.96], [-4.2, 8.44, 19.94], [0.6, 2.49, 3.96], [4.2, 5.47, 3.97], [3.02, 3.51, 5.0], [1.8, 0.54, 5.0], [3.02, 5.35, 6.88], [1.8, 2.38, 6.87], [0.62, 0.4, 7.92], [4.21, 3.4, 7.95], [0.61, 2.2, 9.62], [4.19, 5.27, 9.95], [3.0, 3.27, 10.78], [1.8, 0.22, 10.8], [1.84, 0.15, 13.1], [3.23, 3.27, 13.17], [0.56, 2.07, 14.53], [4.16, 5.34, 13.93], [4.18, 3.43, 15.94], [0.58, 0.31, 16.08], [1.78, 2.39, 17.05], [2.97, 5.35, 16.99], [1.79, 0.54, 18.92], [2.99, 3.54, 18.9], [4.18, 5.47, 19.95], [0.6, 2.5, 19.95], [0.6, 8.42, 3.96], [4.2, 11.38, 3.97], [3.01, 9.43, 5.0], [1.8, 6.48, 5.0], [3.01, 11.26, 6.91], [1.8, 8.33, 6.91], [0.63, 6.37, 7.9], [4.21, 9.32, 7.97], [0.56, 8.17, 9.93], [4.24, 11.21, 9.93], [3.05, 9.2, 10.77], [1.62, 5.99, 10.69], [1.68, 7.58, 12.33], [3.16, 9.35, 13.12], [0.43, 8.24, 14.14], [4.28, 11.28, 13.97], [4.18, 9.32, 15.94], [0.62, 6.38, 15.93], [1.79, 8.33, 16.99], [2.99, 11.27, 17.0], [1.79, 6.49, 18.89], [3.0, 9.43, 18.9], [4.19, 11.39, 19.94], [0.59, 8.42, 19.95], [5.37, 8.43, 3.97], [8.97, 11.39, 3.96], [7.78, 9.43, 5.0], [6.58, 6.47, 5.01], [7.77, 11.29, 6.88], [6.58, 8.31, 6.91], [5.39, 6.35, 7.96], [8.95, 9.36, 7.92], [5.44, 8.21, 9.95], [9.01, 11.15, 9.76], [7.86, 9.15, 10.78], [6.57, 6.19, 10.77], [6.54, 6.2, 13.11], [7.61, 9.05, 13.09], [5.39, 8.2, 13.97], [8.81, 11.15, 14.25], [8.89, 9.39, 16.03], [5.34, 6.37, 15.94], [6.55, 8.31, 17.01], [7.74, 11.31, 17.04], [6.54, 6.48, 18.92], [7.76, 9.44, 18.91], [8.96, 11.4, 19.95], [5.35, 8.44, 19.94], [-1.77, 7.5, 3.02], [-3.0, 10.46, 3.02], [-0.59, 7.4, 5.95], [-4.17, 10.36, 5.96], [-2.96, 10.24, 8.92], [-1.77, 7.29, 8.86], [-4.13, 10.1, 11.94], [-3.0, 10.27, 14.98], [-1.82, 7.33, 15.06], [-4.2, 10.37, 17.94], [-0.6, 7.41, 17.94], [-1.78, 7.5, 20.89], [-3.01, 10.46, 20.9], [3.01, 1.57, 3.01], [1.78, 4.53, 3.02], [4.19, 1.46, 5.96], [0.62, 4.43, 5.93], [1.8, 4.3, 8.82], [3.01, 1.36, 8.89], [4.11, 1.25, 11.94], [0.37, 2.22, 12.09], [1.76, 4.28, 15.01], [2.97, 1.39, 14.98], [0.59, 4.45, 17.98], [4.16, 1.48, 17.95], [3.0, 1.58, 20.89], [1.77, 4.54, 20.89], [3.01, 7.49, 3.02], [1.78, 10.46, 3.02], [4.2, 7.4, 5.97], [0.61, 10.35, 5.93], [1.81, 10.24, 8.9], [3.0, 7.29, 8.91], [4.18, 7.17, 11.94], [0.68, 10.02, 11.95], [1.79, 10.24, 15.02], [2.92, 7.35, 14.89], [0.59, 10.35, 17.99], [4.17, 7.39, 17.93], [3.0, 7.5, 20.89], [1.77, 10.45, 20.89], [7.78, 7.49, 3.02], [6.56, 10.45, 3.02], [8.97, 7.39, 5.95], [5.39, 10.36, 5.96], [6.61, 10.27, 8.93], [7.81, 7.27, 8.88], [5.46, 10.1, 11.94], [6.56, 10.26, 15.0], [7.77, 7.27, 15.02], [5.37, 10.37, 17.94], [8.94, 7.39, 17.98], [7.78, 7.5, 20.88], [6.55, 10.46, 20.89], [0.72, 4.6, 12.8]]}, "notes_on_the_results": {"doubts": ["For S in place of Ti, with one Ti vacancy, at the boundary: its route along [100] passes a form with an atom on another element's site, and such routes weren't sought systematically.", "For S in place of Ti, with one Ti vacancy, at the boundary: its route along [01-1] passes a form with an atom on another element's site, and such routes weren't sought systematically.", "For S in place of Ti, with one Ti vacancy, in the perfect crystal: its lowest form has an atom on another element's site, and might come apart. Such forms weren't sought systematically, so other cells may have one that was missed. In r²SCAN, at the relaxations' settings, it lies 0.23 eV under the lowest relaxed form with none, from which its barriers would be that much lower. The relaxed hops of its routes don't pass that form, so its barriers assume equilibrium between the forms, and leaving it may take more.", "For S in place of Ti, with one Ti vacancy, in the perfect crystal: its route in any direction passes a form with an atom on another element's site, and such routes weren't sought systematically."]}, "run_times": ["search for forms and paths on the learned potential PET-MAD (191 atoms): 8,737 s on 16 vCPUs (AMD EPYC).", "r²SCAN relaxations of forms, paths and saddles in the DFT code, 86 runs (95 to 191 atoms): 118 to 8,080 s each on 8 vCPUs (AMD EPYC, AMD EPYC 9755, Intel Xeon, Intel Xeon 6975P-C, Intel Xeon Platinum 8259CL).", "search for forms and paths on the learned potential PET-MAD, 18 runs (95 to 191 atoms): 3 to 4,076 s each on 8 vCPUs (AMD EPYC, Intel Xeon).", "r²SCAN single point, with a search for lower electronic states, in the DFT code, 17 runs (191 to 384 atoms): 32 to 75 s each on one H100.", "PBEsol stresses of the perfect crystal, for its lattice, in the DFT code (6 atoms): 76 s on 16 vCPUs (AMD EPYC).", "PBEsol single point, with a search for lower electronic states, in the DFT code, 4 runs (191 atoms): 21 to 34 s each on one H100.", "RPBE stresses of the perfect crystal, for its lattice, in the DFT code (6 atoms): 59 s on 16 vCPUs (AMD EPYC).", "RPBE single point, with a search for lower electronic states, in the DFT code, 4 runs (191 atoms): 23 to 32 s each on one H100.", "r²SCAN single point, with a search for lower electronic states, in the DFT code (192 atoms): 27 s on one H200.", "PBEsol single point, with a search for lower electronic states, in the DFT code (192 atoms): 19 s on one H200.", "RPBE single point, with a search for lower electronic states, in the DFT code (192 atoms): 24 s on one H200.", "r²SCAN single point, with a search for lower electronic states, in the DFT code, 8 runs (95 to 96 atoms): 245 to 631 s each on 8 vCPUs (AMD EPYC, Intel Xeon).", "PBEsol single point, with a search for lower electronic states, in the DFT code, 3 runs (95 to 96 atoms): 115 to 948 s each on 8 vCPUs (AMD EPYC, Intel Xeon).", "RPBE single point, with a search for lower electronic states, in the DFT code, 3 runs (95 to 96 atoms): 99 to 158 s each on 8 vCPUs (AMD EPYC).", "r²SCAN relaxation (95 atoms): 144 s on 8 vCPUs (Intel Xeon).", "r²SCAN relaxation (383 atoms): 284 s on 16 vCPUs (AMD EPYC)."]}